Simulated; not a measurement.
{"material": "amorphous Si₉₄La₆ oxide", "family": "silicate, aluminate and oxynitride glasses", "design": {"Al": 0, "Mg": 0, "Sr": 0, "La": 6, "Y": 0, "Sc": 0, "Ta": 0, "Ti": 0, "nitrogen": 0}, "nominal_atomic_percent": {"Si": 31.65, "La": 2.02, "O": 66.33}, "method": "One small cell of this glass, which a learned potential quenched from the melt. r²SCAN in the DFT code relaxed the atoms without spin, in a cell whose volume the potential had set, and HSE06 was run on the result. A gap lies between a cell's highest filled and lowest empty levels at Γ, so tail and defect states count. The formation energy is from the elements' crystals and O₂ and N₂ molecules, with no correction. The quench is many orders of magnitude faster than any real melt's, and the glass has no hydrogen or pores, so a deposited film may be denser or lighter. This composition may crystallise or unmix when it is really melted.", "check_against_measurements": "None of these values has been checked against measurements.", "atoms_in_the_cell": {"La": 2, "O": 53, "Si": 25}, "shows_crystalline_order": false, "formation_energy_ev_per_atom": -2.974, "r2scan_gap_ev": 4.957, "hse06_gap_ev": 6.011, "relaxation": {"converged": true, "steps": 6, "energy_change_ev": -0.101, "largest_force_left_ev_per_angstrom": 0.032}, "structure_from_the_learned_potential": {"cubic_cell_side_angstrom": 10.682, "positions_angstrom": {"La": [[10.144, 6.122, 7.712], [5.893, 7.077, 3.588]], "O": [[8.003, 0.336, 4.616], [2.887, 4.564, 6.988], [9.011, 6.697, 9.549], [9.159, 9.395, 0.076], [0.394, 1.515, 7.728], [1.118, 0.37, 9.998], [6.832, 7.261, 8.288], [6.718, 2.664, 4.791], [0.82, 7.425, 4.045], [6.701, 7.337, 0.25], [7.72, 9.78, 8.661], [10.54, 5.049, 0.449], [5.287, 4.927, 1.18], [1.058, 8.151, 6.661], [5.265, 8.941, 9.476], [5.722, 9.328, 6.961], [7.565, 8.427, 4.157], [7.206, 0.417, 0.172], [4.018, 8.245, 3.992], [9.92, 9.278, 5.185], [7.029, 4.997, 9.913], [1.302, 2.878, 5.736], [3.139, 9.802, 0.24], [3.136, 9.655, 7.419], [2.556, 4.708, 0.673], [6.03, 2.224, 9.305], [1.52, 5.33, 9.096], [4.12, 5.059, 9.35], [5.271, 9.165, 1.432], [0.845, 2.9, 10.048], [4.049, 7.031, 0.395], [3.461, 10.587, 2.746], [4.224, 10.58, 5.2], [5.845, 5.201, 4.823], [3.107, 7.026, 7.853], [1.492, 8.577, 9.221], [1.834, 9.718, 4.635], [0.782, 9.044, 1.077], [9.555, 7.28, 1.615], [9.375, 2.253, 5.67], [7.262, 1.455, 7.018], [10.2, 3.921, 7.568], [5.628, 3.511, 6.981], [4.828, 1.105, 0.807], [10.13, 5.809, 5.511], [1.898, 5.086, 4.547], [8.064, 5.127, 1.648], [9.368, 9.704, 2.68], [4.687, 1.058, 7.486], [10.416, 5.22, 2.973], [6.852, 2.883, 0.953], [9.365, 1.134, 9.641], [3.95, 3.363, 4.963]], "Si": [[5.265, 8.115, 0.187], [6.43, 8.85, 8.321], [6.198, 1.656, 0.125], [7.85, 1.69, 5.499], [2.239, 8.396, 7.793], [8.401, 10.54, 9.947], [6.84, 4.47, 0.766], [0.723, 8.658, 5.095], [1.609, 9.617, 10.49], [3.385, 9.706, 4.113], [2.523, 3.934, 5.523], [4.449, 10.337, 6.76], [0.243, 1.535, 9.339], [8.661, 9.59, 4.164], [5.922, 2.095, 7.704], [1.182, 4.431, 10.468], [9.88, 8.845, 1.407], [10.619, 2.681, 6.652], [9.63, 5.681, 1.649], [7.439, 6.564, 9.658], [2.972, 5.479, 8.283], [5.543, 3.719, 5.339], [4.167, 10.403, 1.327], [3.995, 5.393, 0.27], [0.459, 5.841, 4.283]]}}, "structure_relaxed_by_dft": {"cubic_cell_side_angstrom": 10.682, "positions_angstrom": {"La": [[10.21, 6.116, 7.708], [5.91, 7.103, 3.7]], "O": [[8.025, 0.337, 4.616], [2.86, 4.615, 6.95], [8.992, 6.719, 9.524], [9.179, 9.408, 0.073], [0.369, 1.524, 7.741], [1.036, 0.367, 10.025], [6.801, 7.258, 8.269], [6.709, 2.657, 4.808], [0.847, 7.424, 4.039], [6.681, 7.338, 0.219], [7.682, 9.777, 8.686], [10.576, 5.081, 0.455], [5.303, 4.912, 1.14], [1.088, 8.135, 6.646], [5.238, 8.935, 9.459], [5.727, 9.319, 6.933], [7.609, 8.432, 4.172], [7.197, 0.381, 0.224], [4.043, 8.278, 4.027], [9.948, 9.276, 5.194], [7.034, 4.998, 9.872], [1.29, 2.89, 5.756], [3.11, 9.86, 0.23], [3.143, 9.647, 7.393], [2.582, 4.671, 0.669], [6.067, 2.186, 9.311], [1.547, 5.295, 9.102], [4.138, 5.05, 9.327], [5.231, 9.156, 1.415], [0.794, 2.899, 10.076], [4.045, 7.015, 0.38], [3.464, 10.601, 2.748], [4.24, 10.627, 5.196], [5.824, 5.19, 4.87], [3.103, 7.032, 7.884], [1.5, 8.605, 9.207], [1.848, 9.734, 4.637], [0.79, 9.008, 1.077], [9.52, 7.291, 1.625], [9.368, 2.273, 5.69], [7.256, 1.424, 7.007], [10.188, 3.927, 7.593], [5.616, 3.48, 7.003], [4.827, 1.114, 0.809], [10.16, 5.821, 5.523], [1.898, 5.066, 4.505], [8.078, 5.117, 1.602], [9.407, 9.711, 2.687], [4.692, 1.035, 7.519], [10.392, 5.236, 2.983], [6.868, 2.882, 0.941], [9.308, 1.151, 9.622], [3.941, 3.339, 4.983]], "Si": [[5.248, 8.113, 0.17], [6.406, 8.842, 8.31], [6.21, 1.64, 0.139], [7.858, 1.69, 5.499], [2.244, 8.401, 7.782], [8.383, 10.538, 9.955], [6.856, 4.469, 0.717], [0.749, 8.653, 5.086], [1.579, 9.624, 10.488], [3.397, 9.736, 4.125], [2.509, 3.93, 5.5], [4.458, 10.335, 6.748], [0.192, 1.548, 9.344], [8.699, 9.601, 4.171], [5.933, 2.062, 7.711], [1.195, 4.416, 10.473], [9.883, 8.846, 1.411], [10.612, 2.696, 6.666], [9.636, 5.685, 1.64], [7.437, 6.57, 9.63], [2.979, 5.47, 8.274], [5.532, 3.7, 5.364], [4.157, 10.413, 1.326], [4.008, 5.377, 0.246], [0.465, 5.847, 4.286]]}}, "run_times": ["a learned potential's quench at 7 K/ps in LAMMPS, 4 melts to a run, 4 runs (401 atoms): 3,170 to 3,209 s each on 4 vCPUs (Intel Xeon).", "a learned potential's quench of 6 small cells in LAMMPS (80 atoms): 257 s on 4 vCPUs (Intel Xeon).", "r²SCAN relaxation, 6 runs (80 atoms): 21 to 40 s each on 16 vCPUs (AMD EPYC, Intel Xeon).", "r²SCAN single point, 6 runs (80 atoms): 5 to 11 s each on 16 vCPUs (AMD EPYC, Intel Xeon).", "HSE06 single point, 6 runs (80 atoms): 14 to 25 s each on 16 vCPUs (AMD EPYC)."]}